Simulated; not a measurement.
{"material": "amorphous Al₅₉Sc₂₇Ti₉Si₅ oxide", "family": "silicate, aluminate and oxynitride glasses", "design": {"Al": 59, "Mg": 0, "Sr": 0, "La": 0, "Y": 0, "Sc": 27, "Ta": 0, "Ti": 9, "nitrogen": 0}, "nominal_atomic_percent": {"Al": 22.96, "Sc": 10.51, "Ti": 3.5, "Si": 1.95, "O": 61.09}, "method": "One small cell of this glass, which a learned potential quenched from the melt. r²SCAN in the DFT code relaxed the atoms without spin, in a cell whose volume the potential had set, and HSE06 was run on the result. A gap lies between a cell's highest filled and lowest empty levels at Γ, so tail and defect states count. The formation energy is from the elements' crystals and O₂ and N₂ molecules, with no correction. The quench is many orders of magnitude faster than any real melt's, and the glass has no hydrogen or pores, so a deposited film may be denser or lighter. This composition may crystallise or unmix when it is really melted.", "check_against_measurements": "None of these values has been checked against measurements.", "atoms_in_the_cell": {"Al": 18, "O": 49, "Sc": 8, "Si": 2, "Ti": 3}, "shows_crystalline_order": false, "formation_energy_ev_per_atom": -3.261, "r2scan_gap_ev": 3.412, "hse06_gap_ev": 4.662, "relaxation": {"converged": true, "steps": 6, "energy_change_ev": -0.117, "largest_force_left_ev_per_angstrom": 0.037}, "structure_from_the_learned_potential": {"cubic_cell_side_angstrom": 9.824, "positions_angstrom": {"Al": [[8.997, 2.256, 9.475], [6.963, 0.259, 8.541], [8.656, 1.819, 4.395], [3.211, 3.504, 6.475], [9.019, 4.01, 2.118], [8.37, 8.775, 5.522], [0.589, 2.682, 6.417], [6.662, 4.401, 0.238], [6.236, 6.541, 5.468], [7.879, 6.245, 8.058], [0.654, 6.744, 6.23], [6.289, 4.141, 4.139], [4.821, 1.478, 7.73], [8.615, 5.206, 5.116], [2.334, 2.813, 9.406], [1.145, 2.191, 2.085], [1.901, 9.241, 0.931], [5.06, 7.996, 7.238]], "O": [[5.933, 8.19, 2.606], [5.681, 5.85, 3.83], [8.501, 0.565, 9.505], [2.882, 2.504, 1.581], [4.247, 7.323, 8.645], [3.352, 0.857, 4.353], [7.933, 9.469, 7.123], [7.191, 4.671, 8.403], [0.2, 8.417, 6.139], [8.507, 8.106, 1.811], [5.308, 9.649, 7.595], [5.318, 3.542, 0.93], [4.004, 4.881, 7.139], [0.735, 2.552, 0.373], [9.048, 5.841, 6.787], [5.718, 1.088, 2.772], [6.147, 9.695, 0.315], [0.978, 3.954, 2.788], [1.95, 2.91, 7.594], [4.726, 3.409, 3.691], [9.176, 2.538, 7.744], [0.509, 5.794, 4.677], [9.205, 5.707, 1.499], [9.16, 2.215, 2.731], [9.076, 3.427, 5.414], [1.318, 0.415, 2.409], [2.741, 4.564, 9.716], [4.781, 7.57, 5.56], [1.917, 3.651, 5.281], [1.157, 7.657, 0.953], [7.908, 4.65, 3.409], [3.924, 6.518, 1.64], [4.466, 2.304, 6.245], [3.781, 1.832, 9.04], [6.85, 2.417, 4.849], [1.819, 6.504, 7.453], [6.846, 4.848, 5.72], [2.962, 5.424, 3.681], [6.528, 6.103, 0.765], [8.927, 7.291, 9.11], [2.264, 8.186, 4.167], [6.59, 7.096, 7.219], [1.415, 0.012, 9.175], [8.121, 0.093, 4.203], [8.096, 3.416, 0.683], [7.831, 7.151, 4.787], [3.619, 9.336, 1.196], [6.466, 1.963, 8.18], [0.508, 1.247, 5.263]], "Sc": [[3.788, 4.499, 1.834], [7.236, 6.61, 2.579], [5.012, 7.877, 0.723], [7.27, 9.693, 2.178], [4.571, 1.376, 1.067], [7.415, 3.238, 6.942], [9.724, 9.165, 8.237], [4.005, 7.222, 3.569]], "Si": [[1.607, 4.723, 4.082], [9.472, 7.156, 0.877]], "Ti": [[3.16, 5.823, 8.412], [4.99, 1.755, 4.321], [1.753, 0.039, 4.237]]}}, "structure_relaxed_by_dft": {"cubic_cell_side_angstrom": 9.824, "positions_angstrom": {"Al": [[8.989, 2.259, 9.485], [6.98, 0.264, 8.542], [8.674, 1.815, 4.4], [3.196, 3.485, 6.491], [9.028, 4.011, 2.114], [8.379, 8.777, 5.536], [0.57, 2.681, 6.424], [6.643, 4.4, 0.246], [6.243, 6.553, 5.468], [7.881, 6.243, 8.068], [0.645, 6.733, 6.255], [6.304, 4.15, 4.15], [4.822, 1.466, 7.717], [8.609, 5.208, 5.124], [2.331, 2.795, 9.4], [1.154, 2.195, 2.082], [1.905, 9.255, 0.906], [5.059, 7.978, 7.246]], "O": [[5.933, 8.171, 2.604], [5.692, 5.85, 3.824], [8.524, 0.563, 9.486], [2.884, 2.484, 1.575], [4.258, 7.283, 8.654], [3.336, 0.906, 4.31], [7.944, 9.486, 7.127], [7.162, 4.679, 8.411], [0.195, 8.402, 6.177], [8.501, 8.107, 1.794], [5.31, 9.635, 7.596], [5.301, 3.547, 0.948], [3.988, 4.882, 7.132], [0.724, 2.583, 0.382], [9.05, 5.811, 6.802], [5.716, 1.094, 2.765], [6.156, 9.693, 0.317], [1.0, 3.978, 2.788], [1.929, 2.901, 7.598], [4.736, 3.418, 3.68], [9.148, 2.561, 7.754], [0.514, 5.795, 4.687], [9.204, 5.704, 1.486], [9.184, 2.235, 2.738], [9.063, 3.43, 5.421], [1.316, 0.412, 2.395], [2.766, 4.544, 9.705], [4.78, 7.57, 5.564], [1.911, 3.653, 5.285], [1.158, 7.674, 0.93], [7.912, 4.653, 3.403], [3.911, 6.518, 1.651], [4.448, 2.289, 6.238], [3.793, 1.837, 9.03], [6.85, 2.416, 4.833], [1.809, 6.49, 7.474], [6.85, 4.856, 5.726], [2.982, 5.417, 3.71], [6.514, 6.097, 0.777], [8.926, 7.298, 9.112], [2.288, 8.222, 4.177], [6.597, 7.097, 7.226], [1.417, 0.057, 9.171], [8.129, 0.09, 4.205], [8.068, 3.405, 0.699], [7.837, 7.153, 4.801], [3.627, 9.347, 1.158], [6.464, 1.962, 8.173], [0.501, 1.254, 5.272]], "Sc": [[3.756, 4.497, 1.792], [7.26, 6.596, 2.565], [5.01, 7.864, 0.724], [7.234, 9.648, 2.195], [4.579, 1.358, 1.041], [7.408, 3.251, 6.962], [9.737, 9.159, 8.249], [4.003, 7.191, 3.578]], "Si": [[1.619, 4.731, 4.092], [9.477, 7.166, 0.875]], "Ti": [[3.154, 5.813, 8.406], [5.003, 1.77, 4.283], [1.772, 0.055, 4.208]]}}, "run_times": ["a learned potential's quench at 7 K/ps in LAMMPS, 4 melts to a run, 4 runs (401 atoms): 2,865 to 3,291 s each on 4 vCPUs (Intel Xeon).", "a learned potential's quench of 6 small cells in LAMMPS (80 atoms): 215 s on 4 vCPUs (Intel Xeon).", "r²SCAN relaxation, 6 runs (80 to 82 atoms): 29 to 76 s each on 16 vCPUs (AMD EPYC, Intel Xeon).", "r²SCAN single point, 6 runs (80 to 82 atoms): 7 to 15 s each on 16 vCPUs (AMD EPYC, Intel Xeon).", "HSE06 single point, 6 runs (80 to 82 atoms): 12 to 26 s each on 16 vCPUs (AMD EPYC)."]}